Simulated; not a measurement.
{"formula": "Sn7Te10", "space_group": "R-3m", "property": "electric field gradients and quadrupole couplings", "method": {"name": "r²SCAN+rVV10", "program": "dft", "known_error": "In our tests on 74 crystals, 83 quadrupole couplings of various elements lay typically 10% from the measured ones, and within 25% four times in five, though small ones can be far off."}, "notes": ["Spin–orbit coupling is left out, which can move the gradients at and beside Sn and Te. In our tests it moved some heavy elements' by next to nothing, and Bi's in Bi₂Se₃ by over half."], "caution": "Some of these results are doubtful; see the notes after them.", "structure": {"cell": {"a": 4.272, "c": 102.278}, "sites": [["Sn", "3a", 0, 0, 0], ["Sn", "6c", 0, 0, 0.2346], ["Sn", "6c", 0, 0, 0.2955], ["Sn", "6c", 0, 0, 0.4699], ["Te", "6c", 0, 0, 0.0538], ["Te", "6c", 0, 0, 0.1177], ["Te", "6c", 0, 0, 0.1807], ["Te", "6c", 0, 0, 0.3512], ["Te", "6c", 0, 0, 0.416]], "relaxed_in": "r²SCAN+rVV10", "starting_structure": "a guess, made by putting other elements into another crystal's structure, and relaxing or resizing it with learned potentials"}, "values": {"sites": null}, "ground_state": {"method": "r²SCAN+rVV10", "program": "dft", "energy_above_hull_meV_per_atom": 2, "magnetic_order": "none"}, "notes_on_the_results": {"notes": ["The gradients are for atoms at rest. Vzz is the tensor's principal value of largest size, in 10²¹ V/m², and η its asymmetry. A site's number counts its element's sites in the structure's order. None is given as a value, since a gradient at Sn didn't settle.", "At Sn1, Vzz = −0.39 along c and η = 0. A coarser mesh of k-points changes it by 11%.", "The gradient at Sn2 didn't settle, since its Vzz of about +0.23 changes by 0.08 on a coarser mesh of k-points.", "At Sn3, Vzz = −0.123 along c and η = 0. A coarser mesh of k-points changes it by 28%.", "At Sn4, Vzz = +0.69 along c and η = 0.", "By Löwdin's projections, Sn1's p orbital along the axis of Vzz holds 0.72 electrons, and the two across it 0.71 each on average; Sn3's p orbital along the axis of Vzz holds 0.74 electrons, and the two across it 0.71 each on average; Sn4's p orbital along the axis of Vzz holds 0.74 electrons, and the two across it 0.73 each on average. These counts move charge from anions to cations, so they compare only between sites with like neighbours, and to about 0.03 electron. In our tests an imbalance of under 0.2 electron followed the gradient poorly.", "Vzz at other sites: Te1 −0.35, Te2 +0.78, Te3 −4.17, Te4 +4.51, Te5 −4.00. Vzz at Te1 is unsure, since it changes much with the k-points.", "At another element's site that isn't called unsure, a coarser mesh of k-points may change the gradient by up to a quarter, or by 0.04 × 10²¹ V/m² where it is small."]}, "run_times": {"this_property": ["r²SCAN+rVV10 single point with electric field gradients, 2 runs (17 atoms): 17 s (196 k-points) and 33 s (484 k-points) on 16 vCPUs (AMD EPYC).", "r²SCAN+rVV10 single point (17 atoms, 196 k-points): 23 s on 16 vCPUs (AMD EPYC).", "Together these used 19 vCPU-minutes."]}}